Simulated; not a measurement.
{"material": "R3m MoS₂(0001) on I-42d CuBS₂(110)", "family": "junctions of semiconductors and insulators", "design": {"substrate": "CuBS2", "film": "MoS2 R3m", "fit": 1}, "method": "One abrupt interface between two stoichiometric slabs in vacuum, at 0 K, with the film strained to the substrate. Indices are on the axes of each space group's standard setting. Each crystal was relaxed beforehand in r²SCAN+rVV10 in VASP. The learned potential PET-MAD ranked its faces and endings, and with D3 chose the arrangement, and but for magnetic metals and some other magnets set the film's thinning and inner displacements and each slab's far face, which DFT holds as they are. r²SCAN+rVV10 in our DFT code (PAW, 480 eV, dipole correction) relaxed up to 6 Å on each side of the interface, and the same atoms of each slab alone, for up to three pairs of endings. The values are those of the pair with the highest work of separation less the cost of its two cuts, which is the potential's less what the bare slabs gain in DFT. Band edges are those of the unstrained bulk crystals in HSE06, plus any spin–orbit shift from r²SCAN in VASP, lined up by the atoms' potentials in each slab's middle, and followed to the interface along any field there.", "check_against_measurements": {"summary": "The valence offsets were compared with published measurements on 103 pairs, whatever face was measured, and the conduction offsets on 40, many of them derived from measured gaps. They were 0.91 and 0.93 eV off (root mean square). Half of the valence offsets were within 0.38 eV, but 19 missed by over 1 eV, and the worst by 3.9 eV. Sorted afterwards, those with a face that is said to be made neutral by a partly filled plane, or with a warning of a field, did no better than predicting no change, and those with a gap of over 6 eV were about 1.2 eV off. The work and the dipole are unchecked. About a fifth of the library was added after this comparison: most of its magnets, ordered alloys and semimetals, every crystal of over 24 atoms, and those with Pr, Nd or a noble gas.", "properties": {"valence offset": {"bar": "missed, with a mean error in a change of 0.92 eV, against a bar of 0.35 and 1.76 for predicting no change", "least_change_taken_as_resolved": "0.95 eV"}, "conduction offset": {"bar": "missed, with a mean error in a change of 0.70 eV, against a bar of 0.35 and 1.42 for predicting no change", "least_change_taken_as_resolved": "0.95 eV"}}}, "known_limit": "Our DFT code often warns that a k-mesh, which is shifted off Γ, lacks the crystal's symmetry. For 107 bulk crystals with that warning, the HSE06 gaps were within 0.1 eV of VASP's. Its effect on the slabs is untested.", "warnings": ["Nothing tests how far the two crystals would react in time, or whether this interface could be grown. Other faces, endings or oxygen contents can give very different values."], "substrate": {"formula": "CuBS2", "space_group": "I-42d", "lattice_lengths_A": [4.974, 4.974, 9.012], "face": "(110)", "cells_in_the_ending": 1, "outer_planes_before_relaxing": "CuBS, S at 0.4 Å, CuBS at 1.9 Å, S at 2.1 Å", "on_the_relaxed_bare_face": "each element's outermost atom lies at a depth of 0.0 Å for S, 0.8 Å for Cu and 1.0 Å for B", "hse06_gap_eV": 2.74, "r2scan_rvv10_gap_without_spin_orbit_coupling_eV": 1.91, "spin_orbit_coupling_included": true, "bare_ionisation_energy_eV": 6.03, "bare_electron_affinity_eV": 3.29}, "film": {"formula": "MoS2", "space_group": "R3m", "lattice_lengths_A": [3.178, 3.178, 18.608], "face": "(0001)", "cells_in_the_ending": 1, "outer_planes_before_relaxing": "S, Mo at 1.6 Å", "on_the_relaxed_bare_face": "each element's outermost atom lies at a depth of 0.0 Å for S and 1.5 Å for Mo", "note": "The lattice lengths are the unstrained crystal's, and the bare levels the strained film's.", "hse06_gap_eV": 1.41, "r2scan_rvv10_gap_without_spin_orbit_coupling_eV": 1.02, "spin_orbit_coupling_included": true, "bare_ionisation_energy_eV": 5.82, "bare_electron_affinity_eV": 4.4}, "fit": "7 cells of MoS₂(0001) on 2 of CuBS₂(110), with [10-10] along [1-11], in 63.4 Å² and 172 atoms; the film is strained by +3.9% and −0.3% in the plane and −0.5% along its normal", "values": {"valence_offset_eV": 0.34, "conduction_offset_eV": -0.98, "work_of_separation_J_per_m2": 0.27, "shortest_distance_across_A": 3.29, "interface_dipole_eV": 0.13, "alignment": "straddling (type I), with the lower conduction edge in MoS₂ and the higher valence edge in MoS₂"}, "standard_errors": {}, "definitions": {"valence_offset_eV": "The film's valence edge less the substrate's.", "conduction_offset_eV": "The film's conduction edge less the substrate's.", "work_of_separation_J_per_m2": "The energy to part the interface into two relaxed slabs, with the film still strained.", "shortest_distance_across_A": "The shortest distance between an atom of the substrate and one of the film.", "interface_dipole_eV": "How far joining raises the film's levels against the substrate's, from where a common vacuum level puts them."}, "search": ["the learned potential PET-MAD, with D3's dispersion, relaxed 32 placings, and has a work of separation of 0.28 J/m² for this one", "CuBS₂ ends, before relaxing and in one cell of its face, in CuBS, S at 0.4 Å, CuBS at 1.9 Å, S at 2.1 Å", "MoS₂ ends, before relaxing and in one cell of its face, in S, Mo at 1.6 Å"], "other_endings": [], "bonding": "shortest distance across 3.29 Å (S–S, the film's atom first); contacts within 1.17 times their covalent radii and 0.7 Å of both atoms' shortest: none", "structure": {"cell_A": [[5.716, 0.0, 0.0], [-2.775, 11.091, 0.0], [0.0, 0.0, 56.0]], "symbols": "S Cu B S S Cu B S S Cu B S S Cu B S S Cu B S S Cu B S S Cu B S S Cu B S S Cu B S S Cu B S S Cu B S S Cu B S S Cu B S S Cu B S S Cu B S S Cu B S S Cu B S S Cu B S S Cu B S S Cu B S S Cu B S S Cu B S S Mo S S Mo S S Mo S S Mo S S Mo S S Mo S S Mo S S Mo S S Mo S S Mo S S Mo S S Mo S S Mo S S Mo S S Mo S S Mo S S Mo S S Mo S S Mo S S Mo S S Mo S S Mo S S Mo S S Mo S S Mo S S Mo S S Mo S S Mo S", "substrate_atoms": 88, "positions_from_the_learned_potential_A": [[1.77, 0.6, 6.56], [2.41, 2.56, 7.35], [-2.36, 11.0, 7.49], [4.42, 3.59, 7.18], [4.9, 0.78, 8.59], [2.65, 0.03, 8.59], [-0.67, 2.72, 8.78], [1.16, 3.33, 9.01], [4.03, 3.3, 10.36], [2.94, 11.07, 10.56], [2.17, 2.78, 10.56], [2.09, 0.84, 10.71], [1.39, 3.61, 12.12], [-0.69, 2.77, 12.3], [2.86, -0.0, 12.3], [4.71, 0.55, 12.49], [1.86, 0.55, 13.88], [2.16, 2.77, 14.06], [0.0, 0.0, 14.06], [4.25, 3.61, 14.25], [4.94, 0.84, 15.64], [2.86, 0.0, 15.82], [-0.69, 2.77, 15.82], [1.16, 3.32, 16.01], [4.02, 3.32, 17.39], [0.0, 0.0, 17.58], [2.16, 2.77, 17.58], [2.08, 0.84, 17.77], [1.39, 3.61, 19.15], [-0.69, 2.77, 19.34], [2.86, -0.0, 19.34], [4.71, 0.55, 19.52], [1.85, 0.54, 20.93], [2.18, 2.77, 21.09], [2.94, 11.09, 21.09], [4.26, 3.61, 21.28], [4.93, 0.84, 22.64], [1.4, 5.74, 23.03], [-0.65, 2.77, 22.86], [1.19, 3.4, 23.06], [4.07, 3.15, 24.47], [-2.55, 10.9, 24.32], [2.33, 2.4, 24.13], [2.0, 0.9, 25.03], [0.38, 6.14, 6.56], [1.02, 8.1, 7.35], [-0.97, 5.46, 7.49], [3.03, 9.14, 7.18], [3.51, 6.33, 8.59], [1.27, 5.57, 8.59], [-2.05, 8.27, 8.78], [-0.23, 8.87, 9.01], [2.64, 8.84, 10.36], [4.33, 5.52, 10.56], [0.78, 8.32, 10.56], [0.7, 6.39, 10.71], [0.0, 9.16, 12.12], [-2.08, 8.32, 12.3], [1.47, 5.55, 12.3], [3.33, 6.09, 12.49], [0.47, 6.09, 13.88], [0.78, 8.32, 14.06], [-1.39, 5.55, 14.06], [2.86, 9.16, 14.25], [3.56, 6.39, 15.64], [1.47, 5.55, 15.82], [-2.08, 8.32, 15.82], [-0.23, 8.86, 16.01], [2.63, 8.86, 17.39], [-1.39, 5.55, 17.58], [0.78, 8.32, 17.58], [0.7, 6.39, 17.77], [0.0, 9.16, 19.15], [-2.08, 8.32, 19.34], [1.47, 5.55, 19.34], [3.33, 6.09, 19.52], [0.47, 6.09, 20.93], [0.79, 8.32, 21.09], [4.32, 5.54, 21.09], [2.88, 9.16, 21.28], [3.55, 6.39, 22.64], [2.78, 0.19, 23.03], [-2.03, 8.31, 22.86], [-0.19, 8.94, 23.06], [2.69, 8.7, 24.46], [-1.16, 5.35, 24.32], [0.96, 7.94, 24.14], [0.61, 6.44, 25.04], [4.94, 1.06, 49.44], [3.04, 1.06, 47.9], [4.94, 1.05, 46.36], [0.21, 2.63, 43.33], [4.03, 2.63, 41.79], [0.21, 2.63, 40.25], [4.03, 2.63, 37.16], [4.98, 1.05, 35.62], [4.02, 2.63, 34.08], [5.0, 1.02, 31.04], [3.1, 1.01, 29.5], [5.0, 1.01, 27.95], [2.14, 8.98, 49.44], [0.25, 8.98, 47.9], [2.14, 8.98, 46.36], [-2.58, 10.56, 43.33], [1.24, 10.55, 41.79], [-2.58, 10.55, 40.25], [1.23, 10.56, 37.16], [2.18, 8.97, 35.62], [1.23, 10.55, 34.08], [2.2, 8.95, 31.06], [0.3, 8.93, 29.52], [2.19, 8.93, 27.98], [-0.71, 10.56, 49.44], [-2.6, 10.56, 47.9], [-0.71, 10.56, 46.36], [3.06, 1.05, 43.33], [1.16, 1.05, 41.79], [3.06, 1.05, 40.25], [1.16, 1.05, 37.16], [-0.67, 10.55, 35.62], [1.15, 1.05, 34.08], [-0.65, 10.53, 31.05], [-2.55, 10.52, 29.51], [-0.65, 10.51, 27.98], [2.12, 5.81, 49.44], [0.22, 5.81, 47.9], [2.12, 5.81, 46.36], [3.11, 7.39, 43.33], [1.21, 7.38, 41.79], [3.11, 7.39, 40.25], [1.2, 7.39, 37.16], [2.15, 5.8, 35.62], [1.2, 7.39, 34.08], [2.18, 5.77, 31.06], [0.28, 5.77, 29.51], [2.19, 5.77, 27.98], [-0.73, 7.39, 49.44], [3.09, 7.39, 47.9], [-0.73, 7.39, 46.36], [0.26, 8.97, 43.33], [-1.63, 8.97, 41.79], [0.26, 8.97, 40.25], [-1.64, 8.97, 37.16], [-0.69, 7.38, 35.62], [-1.64, 8.97, 34.08], [-0.67, 7.35, 31.06], [3.15, 7.35, 29.52], [-0.68, 7.36, 27.99], [2.09, 2.64, 49.44], [0.2, 2.64, 47.9], [2.09, 2.64, 46.36], [3.08, 4.22, 43.33], [1.19, 4.22, 41.79], [3.08, 4.22, 40.25], [1.18, 4.22, 37.16], [2.13, 2.63, 35.62], [1.18, 4.22, 34.08], [2.15, 2.6, 31.04], [0.26, 2.6, 29.5], [2.16, 2.61, 27.96], [-0.75, 4.23, 49.44], [3.07, 4.22, 47.9], [-0.75, 4.22, 46.36], [0.24, 5.8, 43.33], [4.06, 5.8, 41.79], [0.24, 5.8, 40.25], [4.05, 5.8, 37.16], [-0.72, 4.22, 35.62], [4.05, 5.8, 34.08], [-0.69, 4.18, 31.05], [3.13, 4.18, 29.51], [-0.69, 4.2, 27.96]], "relaxed_positions_A": [[1.77, 0.6, 6.56], [2.41, 2.56, 7.35], [-2.36, 11.0, 7.49], [4.42, 3.59, 7.18], [4.9, 0.78, 8.59], [2.65, 0.03, 8.59], [-0.67, 2.72, 8.78], [1.16, 3.33, 9.01], [4.03, 3.3, 10.36], [2.94, 11.07, 10.56], [2.17, 2.78, 10.56], [2.09, 0.84, 10.71], [1.39, 3.61, 12.12], [-0.69, 2.77, 12.3], [2.86, 0.0, 12.3], [4.71, 0.55, 12.49], [1.86, 0.55, 13.88], [2.16, 2.77, 14.06], [0.0, 0.0, 14.06], [4.25, 3.61, 14.25], [4.94, 0.84, 15.64], [2.86, 0.0, 15.82], [-0.69, 2.77, 15.82], [1.16, 3.32, 16.01], [4.02, 3.32, 17.39], [0.0, 0.0, 17.58], [2.16, 2.77, 17.58], [2.08, 0.84, 17.77], [1.39, 3.61, 19.15], [-0.69, 2.77, 19.34], [2.86, 0.0, 19.34], [4.71, 0.55, 19.52], [1.86, 0.54, 20.93], [2.18, 2.78, 21.09], [2.93, 11.08, 21.09], [4.26, 3.6, 21.28], [4.94, 0.83, 22.65], [1.39, 5.73, 23.07], [-0.65, 2.77, 22.85], [1.19, 3.4, 23.05], [4.07, 3.15, 24.45], [-2.56, 10.9, 24.36], [2.34, 2.38, 24.12], [2.0, 0.9, 25.06], [0.38, 6.14, 6.56], [1.02, 8.1, 7.35], [-0.97, 5.46, 7.49], [3.03, 9.14, 7.18], [3.51, 6.33, 8.59], [1.27, 5.57, 8.59], [-2.05, 8.27, 8.78], [-0.23, 8.87, 9.01], [2.64, 8.84, 10.36], [4.33, 5.52, 10.56], [0.78, 8.32, 10.56], [0.7, 6.39, 10.71], [0.0, 9.16, 12.12], [-2.08, 8.32, 12.3], [1.47, 5.55, 12.3], [3.33, 6.09, 12.49], [0.47, 6.09, 13.88], [0.78, 8.32, 14.06], [-1.39, 5.55, 14.06], [2.86, 9.16, 14.25], [3.56, 6.39, 15.64], [1.47, 5.55, 15.82], [-2.08, 8.32, 15.82], [-0.23, 8.86, 16.01], [2.63, 8.86, 17.39], [-1.39, 5.55, 17.58], [0.78, 8.32, 17.58], [0.7, 6.39, 17.77], [0.0, 9.16, 19.15], [-2.08, 8.32, 19.34], [1.47, 5.55, 19.34], [3.33, 6.09, 19.52], [0.47, 6.09, 20.93], [0.79, 8.32, 21.09], [4.32, 5.53, 21.09], [2.88, 9.15, 21.28], [3.55, 6.38, 22.64], [2.78, 0.18, 23.07], [-2.03, 8.31, 22.85], [-0.19, 8.94, 23.05], [2.69, 8.69, 24.45], [-1.18, 5.36, 24.36], [0.96, 7.92, 24.12], [0.6, 6.45, 25.06], [4.92, 1.04, 49.48], [3.02, 1.04, 47.94], [4.92, 1.04, 46.4], [0.19, 2.62, 43.37], [4.01, 2.61, 41.83], [0.19, 2.61, 40.29], [4.0, 2.62, 37.2], [4.95, 1.03, 35.66], [4.0, 2.61, 34.11], [5.0, 1.02, 31.04], [3.1, 1.01, 29.5], [5.0, 1.01, 27.96], [2.12, 8.96, 49.48], [0.22, 8.96, 47.94], [2.12, 8.96, 46.4], [-2.61, 10.54, 43.37], [1.21, 10.53, 41.83], [-2.61, 10.54, 40.29], [1.21, 10.54, 37.2], [2.15, 8.95, 35.66], [1.2, 10.54, 34.11], [2.2, 8.94, 31.06], [0.3, 8.93, 29.54], [2.19, 8.93, 27.99], [-0.73, 10.54, 49.48], [-2.62, 10.54, 47.94], [-0.73, 10.54, 46.4], [3.04, 1.03, 43.37], [1.14, 1.03, 41.83], [3.04, 1.03, 40.29], [1.13, 1.03, 37.2], [-0.69, 10.53, 35.66], [1.13, 1.03, 34.11], [-0.65, 10.53, 31.05], [-2.55, 10.52, 29.52], [-0.65, 10.5, 27.99], [2.1, 5.79, 49.48], [0.2, 5.79, 47.94], [2.1, 5.79, 46.4], [3.09, 7.37, 43.37], [1.19, 7.37, 41.83], [3.09, 7.37, 40.29], [1.18, 7.37, 37.2], [2.13, 5.78, 35.66], [1.18, 7.37, 34.11], [2.18, 5.76, 31.06], [0.29, 5.77, 29.52], [2.19, 5.77, 28.0], [-0.75, 7.38, 49.48], [3.07, 7.37, 47.94], [-0.75, 7.37, 46.4], [0.24, 8.95, 43.37], [-1.66, 8.95, 41.83], [0.24, 8.95, 40.29], [-1.66, 8.95, 37.2], [-0.72, 7.37, 35.66], [-1.67, 8.95, 34.11], [-0.67, 7.35, 31.07], [3.15, 7.35, 29.53], [-0.68, 7.36, 28.0], [2.07, 2.62, 49.48], [0.18, 2.62, 47.94], [2.07, 2.62, 46.4], [3.06, 4.2, 43.37], [1.17, 4.2, 41.83], [3.06, 4.2, 40.29], [1.16, 4.2, 37.2], [2.11, 2.61, 35.66], [1.16, 4.2, 34.11], [2.15, 2.6, 31.04], [0.26, 2.6, 29.5], [2.16, 2.61, 27.98], [-0.77, 4.21, 49.48], [3.05, 4.21, 47.94], [-0.77, 4.2, 46.4], [0.22, 5.78, 43.37], [4.04, 5.78, 41.83], [0.22, 5.78, 40.29], [4.03, 5.78, 37.2], [-0.74, 4.2, 35.66], [4.03, 5.78, 34.11], [-0.68, 4.18, 31.05], [3.14, 4.18, 29.53], [-0.69, 4.2, 27.97]], "largest_force_eV_per_A": 0.02}, "run_times": ["structure search with the learned potential PET-MAD and D3 (172 atoms): 503 s on 16 vCPUs (AMD EPYC).", "r²SCAN+rVV10 potentials and edges of a bulk crystal in our DFT code, 2 runs (3 to 8 atoms): 5 to 9 s each on 16 vCPUs (AMD EPYC).", "HSE06 band edges of a bulk crystal in our DFT code, 2 runs (3 to 8 atoms): 9 to 17 s each on 16 vCPUs (AMD EPYC).", "r²SCAN+rVV10 relaxation of a slab in our DFT code, 3 runs (84 to 172 atoms): 84 to 363 s each on 16 vCPUs (AMD EPYC).", "r²SCAN+rVV10 single point of a slab in our DFT code, 3 runs (84 to 172 atoms): 47 to 188 s each on 16 vCPUs (AMD EPYC, Intel Xeon)."]}